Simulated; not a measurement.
{"material": "amorphous Si₃₉Al₃₇La₂₄ oxynitride with 35% N", "family": "silicate, aluminate and oxynitride glasses", "design": {"Al": 37, "Mg": 0, "Sr": 0, "La": 24, "Y": 0, "Sc": 0, "Ta": 0, "Ti": 0, "nitrogen": 35}, "nominal_atomic_percent": {"Si": 15.97, "Al": 15.15, "La": 9.83, "O": 38.39, "N": 20.67}, "method": "One small cell of this glass, which a learned potential quenched from the melt. r²SCAN in the DFT code relaxed the atoms without spin, in a cell whose volume the potential had set, and HSE06 was run on the result. A gap lies between a cell's highest filled and lowest empty levels at Γ, so tail and defect states count. The formation energy is from the elements' crystals and O₂ and N₂ molecules, with no correction. The quench is many orders of magnitude faster than any real melt's, and the glass has no hydrogen or pores, so a deposited film may be denser or lighter. This composition may crystallise, unmix or lose nitrogen when it is really melted.", "check_against_measurements": "None of these values has been checked against measurements.", "atoms_in_the_cell": {"Al": 12, "La": 8, "N": 16, "O": 30, "Si": 12}, "shows_crystalline_order": false, "formation_energy_ev_per_atom": -2.496, "r2scan_gap_ev": 3.319, "hse06_gap_ev": 4.24, "relaxation": {"converged": true, "steps": 7, "energy_change_ev": -0.118, "largest_force_left_ev_per_angstrom": 0.03}, "structure_from_the_learned_potential": {"cubic_cell_side_angstrom": 10.096, "positions_angstrom": {"Al": [[2.516, 0.688, 4.105], [9.94, 2.037, 0.354], [5.246, 9.47, 5.817], [8.946, 2.483, 8.105], [10.04, 4.312, 2.763], [3.452, 2.926, 6.368], [8.27, 9.691, 9.111], [3.44, 9.991, 8.553], [2.786, 1.182, 1.233], [9.96, 0.295, 2.672], [0.563, 7.352, 2.703], [2.189, 8.291, 5.37]], "La": [[4.921, 6.047, 4.735], [1.133, 5.31, 5.766], [7.381, 7.203, 1.816], [7.261, 7.027, 7.545], [3.736, 6.362, 8.276], [9.935, 5.411, 9.858], [6.439, 1.718, 2.873], [8.564, 0.07, 5.455]], "N": [[3.663, 9.354, 4.708], [7.369, 3.551, 8.303], [9.564, 8.677, 2.036], [5.563, 5.443, 7.106], [3.828, 7.25, 2.833], [9.77, 1.609, 6.715], [1.076, 9.221, 6.627], [2.875, 2.85, 0.267], [3.405, 4.087, 4.976], [4.548, 7.704, 0.214], [2.191, 1.228, 8.229], [9.876, 8.655, 9.33], [7.623, 5.716, 10.091], [0.355, 3.191, 9.058], [5.589, 9.443, 2.268], [0.901, 0.63, 1.033]], "O": [[1.637, 4.452, 3.091], [2.411, 8.541, 8.817], [4.189, 0.312, 0.076], [7.906, 9.265, 7.472], [2.965, 6.867, 6.095], [2.965, 9.881, 2.391], [4.208, 4.13, 2.325], [8.676, 5.884, 6.071], [9.733, 5.958, 2.155], [6.993, 3.802, 5.519], [9.652, 3.261, 1.516], [1.675, 7.719, 1.197], [2.92, 2.081, 3.017], [9.343, 4.165, 4.335], [7.225, 5.752, 3.747], [5.056, 2.707, 6.968], [2.923, 5.598, 0.578], [6.81, 3.129, 1.024], [6.84, 9.151, 10.042], [1.074, 7.312, 4.344], [8.662, 1.262, 9.461], [2.571, 3.882, 7.674], [2.361, 1.577, 5.72], [0.865, 6.644, 7.893], [6.095, 7.91, 5.669], [0.829, 0.22, 4.103], [4.66, 9.49, 7.46], [6.301, 0.575, 5.029], [8.49, 1.056, 3.148], [5.092, 4.511, 9.841]], "Si": [[0.541, 9.017, 0.713], [6.206, 3.859, 7.041], [0.957, 8.293, 8.09], [2.011, 2.81, 8.847], [5.293, 9.199, 0.577], [8.027, 4.935, 4.914], [1.212, 0.896, 6.829], [6.8, 4.192, 9.883], [4.146, 8.924, 3.072], [3.339, 7.111, 1.238], [3.826, 4.17, 0.715], [3.013, 3.689, 3.421]]}}, "structure_relaxed_by_dft": {"cubic_cell_side_angstrom": 10.096, "positions_angstrom": {"Al": [[2.516, 0.682, 4.1], [9.955, 2.041, 0.343], [5.251, 9.467, 5.823], [8.942, 2.488, 8.093], [10.041, 4.313, 2.758], [3.48, 2.924, 6.378], [8.244, 9.714, 9.106], [3.441, 9.989, 8.555], [2.777, 1.174, 1.222], [9.957, 0.303, 2.671], [0.565, 7.37, 2.712], [2.187, 8.3, 5.385]], "La": [[4.942, 6.045, 4.759], [1.143, 5.28, 5.754], [7.376, 7.176, 1.81], [7.292, 7.025, 7.551], [3.766, 6.394, 8.268], [9.963, 5.397, 9.865], [6.423, 1.72, 2.899], [8.571, 0.053, 5.46]], "N": [[3.663, 9.349, 4.702], [7.377, 3.561, 8.296], [9.555, 8.687, 2.05], [5.564, 5.443, 7.095], [3.793, 7.24, 2.835], [9.783, 1.639, 6.709], [1.091, 9.24, 6.64], [2.865, 2.865, 0.261], [3.42, 4.062, 4.971], [4.566, 7.711, 0.209], [2.198, 1.231, 8.227], [9.853, 8.678, 9.329], [7.629, 5.69, 10.094], [0.357, 3.203, 9.04], [5.566, 9.418, 2.283], [0.893, 0.628, 1.042]], "O": [[1.63, 4.434, 3.128], [2.389, 8.551, 8.85], [4.178, 0.313, 0.082], [7.88, 9.279, 7.478], [2.956, 6.856, 6.091], [2.942, 9.883, 2.389], [4.197, 4.144, 2.313], [8.701, 5.831, 6.078], [9.765, 5.962, 2.157], [6.985, 3.787, 5.514], [9.683, 3.292, 1.479], [1.674, 7.752, 1.202], [2.94, 2.072, 3.002], [9.342, 4.142, 4.323], [7.237, 5.738, 3.76], [5.073, 2.684, 6.988], [2.918, 5.618, 0.561], [6.792, 3.104, 1.016], [6.828, 9.164, 10.05], [1.051, 7.331, 4.362], [8.673, 1.275, 9.467], [2.578, 3.892, 7.666], [2.383, 1.568, 5.721], [0.827, 6.67, 7.885], [6.114, 7.913, 5.642], [0.827, 0.233, 4.092], [4.624, 9.427, 7.455], [6.305, 0.582, 5.043], [8.487, 1.067, 3.137], [5.092, 4.527, 9.834]], "Si": [[0.521, 9.015, 0.715], [6.208, 3.846, 7.042], [0.948, 8.313, 8.098], [2.016, 2.813, 8.835], [5.292, 9.21, 0.594], [8.036, 4.908, 4.914], [1.216, 0.909, 6.827], [6.793, 4.169, 9.89], [4.11, 8.913, 3.068], [3.348, 7.121, 1.227], [3.824, 4.183, 0.706], [3.023, 3.679, 3.416]]}}, "run_times": ["a learned potential's quench at 7 K/ps in LAMMPS, 4 melts to a run, 4 runs (398 to 403 atoms): 4,410 to 5,894 s each on 4 vCPUs (AMD EPYC).", "a learned potential's quench of 6 small cells in LAMMPS (78 atoms): 483 s on 4 vCPUs (AMD EPYC).", "r²SCAN relaxation, 6 runs (76 to 83 atoms): 25 to 71 s each on 16 vCPUs (AMD EPYC).", "r²SCAN single point, 6 runs (76 to 83 atoms): 6 to 14 s each on 16 vCPUs (AMD EPYC).", "HSE06 single point, 6 runs (76 to 83 atoms): 13 to 30 s each on 16 vCPUs (AMD EPYC)."]}